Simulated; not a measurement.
{"material": "Fd-3m PrMg₂(110) on I-42d AgGaS₂(101)", "family": "metals on semiconductors and insulators", "design": {"substrate": "AgGaS2", "film": "PrMg2", "fit": 1}, "method": "One abrupt interface between two stoichiometric slabs in vacuum, at 0 K, with the film strained to the substrate. Indices are on the axes of each space group's standard setting. Each crystal was relaxed beforehand in r²SCAN+rVV10 in VASP. The learned potential PET-MAD ranked its faces and endings, and with D3 chose the arrangement, and but for magnetic metals and some other magnets set the film's thinning and inner displacements and each slab's far face, which DFT holds as they are. r²SCAN+rVV10 in our DFT code (PAW, 480 eV, dipole correction) relaxed up to 6 Å on each side of the interface, and the same atoms of each slab alone, for up to three pairs of endings. The values are those of the pair with the highest work of separation less the cost of its two cuts, which is the potential's less what the bare slabs gain in DFT. Band edges are those of the unstrained bulk crystals in HSE06, plus any spin–orbit shift from r²SCAN in VASP, lined up by the atoms' potentials in each slab's middle, and followed to the interface along any field there.", "check_against_measurements": {"summary": "The barriers were compared with published measurements on 249 pairs, whatever face was measured and with a pair's two barriers related by its measured gap, and were 0.45 eV off for electrons and 0.53 for holes (root mean square), with the largest misses on wide gaps. Their differences between two substrates under one metal beat predicting none, though for electrons only narrowly without the gaps of over 5 eV, but those between two metals on one substrate didn't: they were 0.44 eV off against 0.38, though 70% of those measured at 0.2 eV or more had the right sign. The works were compared with those of 62 pairs, mostly from liquid drops on ceramics or glass and then raised by 28% (the median by which the solid metals' calculated surface energies exceed their liquids' measured surface tensions), and were 0.76 J/m² too high on average, most of all on nitrides, SiC and diamond, and their differences were worse than predicting none (1.04 against 0.54 J/m²). The dipole is unchecked. Where two metals' barriers were calculated to differ by 0.65 eV or more, the measured difference was typically a third of that, so a ranking of metals is the calculation's, and may not hold in real contacts. The 25 electron barriers that were calculated at 0.6 eV or less, with 1.5 eV or more for holes, were 0.5 eV too low on average. About a fifth of the library was added after this comparison: most of its magnets, ordered alloys and semimetals, every crystal of over 24 atoms, and those with Pr, Nd or a noble gas. Eleven electron barriers with those metals, seven of them Cr's, were then 0.77 eV off, or 0.43 without Cr on BN, which was 2.2 eV too low. Three more were stopped unfinished.", "properties": {"electron barrier": {"bar": "missed, with an error in a change of substrate of 0.63 eV, against a bar of 0.40 and 1.31 for predicting no change", "least_change_taken_as_resolved": "0.65 eV"}, "hole barrier": {"bar": "missed, with an error in a change of substrate of 0.80 eV, against a bar of 0.40 and 1.71 for predicting no change", "least_change_taken_as_resolved": "0.8 eV"}}, "failed": {"a barrier's change between two metals on one substrate": "an error of 0.44 eV, against a bar of 0.40 and 0.38 for predicting no change", "work of separation": "an error in a change of 1.04 J/m², against a bar of 0.45 and 0.54 for predicting no change"}}, "known_limit": "Against measurements of liquid metals on crystals with a gap, this method's works of separation did worse than predicting no change. They are those of ideal, clean faces, and can be many times the measured ones, above all on diamond, SiC and nitrides. Our DFT code often warns that a k-mesh, which is shifted off Γ, lacks the crystal's symmetry. For 107 bulk crystals with that warning, the HSE06 gaps were within 0.1 eV of VASP's. Its effect on the slabs is untested.", "warnings": ["The 4f electrons of Pr are held in the core, as for a trivalent atom, by pslibrary's PAW files with an added f projector that was set by agreement with VASP.", "Nothing tests how far the two crystals would react in time, or whether this interface could be grown. Other faces, endings or oxygen contents can give very different values."], "caution": "Some of these results are doubtful; see the notes after them.", "substrate": {"formula": "AgGaS2", "space_group": "I-42d", "lattice_lengths_A": [5.735, 5.735, 10.313], "face": "(101)", "cells_in_the_ending": 1, "outer_planes_before_relaxing": "Ag, S at 0.6 Å, Ag at 1.3 Å, S at 2.1 Å", "on_the_relaxed_bare_face": "each element's outermost atom lies at a depth of 0.0 Å for S, 0.4 Å for Ag and 2.0 Å for Ga", "hse06_gap_eV": 2.27, "r2scan_rvv10_gap_without_spin_orbit_coupling_eV": 1.56, "spin_orbit_coupling_included": true, "bare_ionisation_energy_eV": 6.22, "bare_electron_affinity_eV": 3.95}, "film": {"formula": "PrMg2", "space_group": "Fd-3m", "lattice_lengths_A": [8.689, 8.689, 8.689], "face": "(110)", "cells_in_the_ending": 1, "outer_planes_before_relaxing": "Pr₂Mg₂, Mg₂ at 1.5 Å", "on_the_relaxed_bare_face": "each element's outermost atom lies at a depth of 0.0 Å for Mg and 0.1 Å for Pr", "note": "The lattice lengths are the unstrained crystal's, and the bare levels the strained film's.", "bare_work_function_eV": 3.3}, "fit": "2 cells of PrMg₂(110) on 3 of AgGaS₂(101), with [1-12] along [1-3-1], in 101.5 Å² and 168 atoms; the film is strained by −1.0% and −4.0% in the plane and +2.1% along its normal", "values": {"electron_barrier_eV": 0.34, "hole_barrier_eV": 1.94, "work_of_separation_J_per_m2": 2.09, "shortest_distance_across_A": 2.43, "interface_dipole_eV": -0.98}, "standard_errors": {"work_of_separation_J_per_m2": 0.03, "electron_barrier_eV": 0.03, "hole_barrier_eV": 0.03, "interface_dipole_eV": 0.2, "shortest_distance_across_A": 0.02}, "definitions": {"electron_barrier_eV": "The substrate's conduction edge less the Fermi level.", "hole_barrier_eV": "The Fermi level less the substrate's valence edge.", "work_of_separation_J_per_m2": "The energy to part the interface into two relaxed slabs, with the film still strained.", "shortest_distance_across_A": "The shortest distance between an atom of the substrate and one of the film.", "interface_dipole_eV": "How far joining raises the film's levels against the substrate's, from where a common vacuum level puts them.", "standard_errors": "Rough allowances for tied endings, a field in a slab, charge in r²SCAN's bands or a semimetal's gap on the k-mesh. They aren't statistical, and leave out the method's own error."}, "search": ["the learned potential PET-MAD, with D3's dispersion, relaxed 64 placings of 6 pairs of endings, and has a work of separation of 2.14 J/m² for this one", "AgGaS₂ ends, before relaxing and in one cell of its face, in Ag, S at 0.6 Å, Ag at 1.3 Å, S at 2.1 Å", "PrMg₂ ends, before relaxing and in one cell of its face, in Pr₂Mg₂, Mg₂ at 1.5 Å", "the potential has no spin, and was given La in place of Pr"], "other_endings": ["in the same DFT with AgGaS₂ ending in S, Ga at 0.4 Å, S at 1.1 Å, Ga at 1.7 Å, which ranks 0.06 J/m² behind: electron barrier 0.40 eV, hole barrier 1.87 eV, dipole −1.38 eV and work of separation 2.03 J/m², with a bare ionisation energy of 6.56 eV for AgGaS₂ and Mg–S nearest across (its joined cell's furthest atom, of Ga, moved 2.27 Å; less sure, for a rearranged joined cell and the start of a reaction or of mixing)", "in the same DFT with PrMg₂ ending in Mg, Pr₂Mg₂ at 1.5 Å (the cut goes through a plane of Mg₂, and leaves it partly filled, with Mg), which ranks 0.16 J/m² behind: electron barrier 0.44 eV, hole barrier 1.83 eV, dipole −0.77 eV and work of separation 1.93 J/m², with a bare work function of 3.62 eV for PrMg₂ and Mg–S nearest across (its joined cell's furthest atom, of Ag, moved 2.68 Å; less sure, for a rearranged joined cell and the start of a reaction or of mixing)", "another pair of endings ties with the first, in this ranking or in the potential's alone, so its values could have come first"], "bonding": "shortest distance across 2.43 Å (Mg–S, the film's atom first); contacts within 1.17 times their covalent radii and 0.7 Å of both atoms' shortest: Mg–S 3.0 per nm² at 2.43–2.72 Å, Mg–Ag 12.8 per nm² at 2.69–3.17 Å, Pr–S 8.9 per nm² at 2.76–3.44 Å, Pr–Ga 1.0 per nm² at 3.05 Å, Pr–Ag 9.9 per nm² at 3.11–3.38 Å", "structure": {"cell_A": [[8.602, 5.9, 0.0], [-8.602, 5.9, 0.0], [0.0, 0.0, 50.4]], "symbols": "S Ga S Ga S Ag S Ag S Ga S Ga S Ag S Ag S Ga S Ga S Ag S Ag S Ga S Ga S Ag S Ag S Ga S Ga S Ag S Ag S Ga S Ga S Ag S Ag S Ga S Ga S Ag S Ag S Ga S Ga S Ag S Ag S Ga S Ga S Ag S Ag S Ga S Ga S Ag S Ag S Ga S Ga S Ag S Ag S Ga S Ga S Ag S Ag S Ga S Ga S Ag S Ag S Ga S Ga S Ag S Ag S Ga S Ga S Ag S Ag Mg Mg Pr Pr Mg Mg Mg Mg Pr Pr Mg Mg Mg Mg Pr Pr Mg Mg Mg Mg Pr Pr Mg Mg Mg Mg Pr Pr Mg Mg Mg Mg Pr Pr Mg Mg Mg Mg Pr Pr Mg Mg Mg Mg Pr Pr Mg Mg", "substrate_atoms": 120, "positions_from_the_learned_potential_A": [[1.52, 9.31, 6.98], [-6.08, 5.06, 7.99], [-1.28, 7.06, 7.77], [0.01, 8.76, 8.54], [-4.18, 4.71, 9.1], [2.99, 6.72, 9.81], [1.19, 8.38, 10.48], [-5.74, 4.29, 11.08], [-1.43, 6.23, 11.93], [-0.0, 7.95, 12.37], [-4.08, 3.87, 12.99], [-0.0, 11.59, 13.62], [1.43, 7.41, 14.06], [2.87, 9.34, 14.87], [-7.39, 5.26, 15.5], [-0.0, 7.09, 16.13], [-4.3, 3.12, 16.94], [-0.0, 10.73, 17.38], [1.65, 6.66, 18.01], [2.87, 8.48, 18.63], [1.43, 10.2, 19.07], [-0.0, 6.23, 19.89], [-1.65, 8.05, 20.51], [-0.0, 9.87, 21.14], [1.43, 5.9, 21.96], [2.87, 7.62, 22.39], [1.65, 9.44, 23.02], [-5.73, 5.37, 23.64], [-1.43, 7.08, 24.08], [0.0, 9.01, 24.9], [-4.52, 4.94, 25.52], [2.97, 6.67, 26.23], [1.53, 8.71, 26.9], [-5.64, 4.47, 27.51], [-0.97, 6.43, 27.9], [0.08, 8.39, 28.55], [-4.34, 3.77, 29.3], [-3.12, 5.85, 28.89], [0.95, 8.27, 30.63], [-6.52, 5.78, 31.32], [4.38, 3.41, 6.98], [5.39, 5.06, 7.99], [1.59, 1.16, 7.77], [2.87, 2.86, 8.54], [-1.31, 10.61, 9.1], [-2.74, 6.72, 9.81], [-4.54, 8.38, 10.48], [5.73, 4.29, 11.08], [-7.17, 6.23, 11.93], [2.87, 2.05, 12.37], [-1.22, 9.77, 12.99], [2.87, 5.69, 13.62], [-4.3, 7.41, 14.06], [-2.87, 9.34, 14.87], [4.08, 5.26, 15.5], [-5.73, 7.09, 16.13], [-1.43, 9.02, 16.94], [2.87, 4.83, 17.38], [-4.08, 6.66, 18.01], [-2.87, 8.48, 18.63], [4.3, 4.3, 19.07], [-5.73, 6.23, 19.89], [1.22, 2.15, 20.51], [2.87, 3.97, 21.14], [-4.3, 5.9, 21.96], [-2.87, 7.62, 22.39], [4.52, 3.54, 23.02], [5.73, 5.37, 23.64], [1.43, 1.18, 24.08], [2.87, 3.11, 24.9], [6.95, 4.94, 25.52], [-2.83, 6.68, 26.13], [-4.29, 8.62, 26.87], [5.6, 4.54, 27.31], [-7.01, 6.28, 28.0], [2.81, 2.24, 28.49], [-1.56, 9.91, 29.03], [-0.22, 0.39, 29.87], [-4.51, 7.54, 30.31], [-2.3, 8.48, 31.27], [-1.35, 3.41, 6.98], [-0.34, 5.06, 7.99], [4.46, 7.06, 7.77], [-2.86, 2.86, 8.54], [1.55, 4.71, 9.1], [0.13, 0.82, 9.81], [-1.68, 2.48, 10.48], [-0.01, 4.29, 11.08], [4.3, 6.23, 11.93], [-2.87, 2.05, 12.37], [1.65, 3.87, 12.99], [-2.87, 5.69, 13.62], [-1.43, 1.51, 14.06], [-0.0, 3.44, 14.87], [-1.65, 5.26, 15.5], [5.73, 7.09, 16.13], [1.43, 3.12, 16.94], [-2.87, 4.83, 17.38], [7.39, 6.66, 18.01], [-0.0, 2.58, 18.63], [-1.43, 4.3, 19.07], [5.73, 6.23, 19.89], [4.08, 8.05, 20.51], [-2.87, 3.97, 21.14], [7.17, 5.9, 21.96], [-0.0, 1.72, 22.39], [-1.22, 3.54, 23.02], [-0.0, 5.37, 23.64], [4.3, 7.08, 24.08], [-2.87, 3.11, 24.9], [1.22, 4.94, 25.52], [-0.06, 0.94, 26.12], [-1.47, 2.88, 26.95], [0.12, 4.42, 27.41], [4.5, 6.27, 28.23], [-2.26, 1.95, 28.92], [1.46, 3.92, 29.18], [2.09, 5.63, 31.3], [-2.72, 2.58, 31.9], [-0.76, 5.71, 30.46], [-2.18, 8.63, 43.42], [-6.69, 5.69, 43.42], [0.87, 2.75, 41.89], [7.47, 5.68, 41.89], [-4.43, 4.21, 41.91], [-4.43, 7.16, 41.91], [-6.6, 5.69, 40.34], [-2.26, 8.64, 40.34], [-3.41, 5.69, 38.78], [3.16, 2.74, 38.78], [-0.13, 1.26, 38.77], [-0.12, 10.11, 38.77], [-2.32, 8.64, 37.19], [-6.55, 5.68, 37.19], [0.9, 2.72, 35.61], [7.52, 5.56, 35.58], [-4.42, 4.22, 35.6], [-4.42, 7.16, 35.54], [-6.58, 5.62, 34.02], [-2.33, 8.71, 33.95], [-3.38, 5.44, 32.17], [2.97, 2.81, 32.57], [-0.2, 1.29, 32.47], [-0.14, 10.14, 32.24], [-2.18, 2.73, 43.42], [1.92, 5.69, 43.42], [0.87, 8.65, 41.89], [-1.14, 5.68, 41.89], [4.17, 4.21, 41.91], [4.17, 7.16, 41.91], [2.0, 5.69, 40.34], [-2.26, 2.74, 40.34], [5.19, 5.69, 38.78], [3.16, 8.64, 38.78], [-0.13, 7.16, 38.77], [-0.12, 4.21, 38.77], [-2.29, 2.72, 37.25], [2.03, 5.7, 37.21], [0.82, 8.73, 35.64], [-1.14, 5.75, 35.69], [4.16, 4.22, 35.61], [4.16, 7.17, 35.7], [2.07, 5.79, 34.07], [-2.19, 2.7, 34.3], [5.49, 5.76, 31.01], [3.12, 8.6, 32.26], [-0.22, 7.15, 32.65], [-0.16, 4.23, 32.68]], "relaxed_positions_A": [[1.52, 9.31, 6.98], [-6.08, 5.06, 7.99], [-1.28, 7.06, 7.77], [0.01, 8.76, 8.54], [-4.18, 4.71, 9.1], [2.99, 6.72, 9.81], [1.19, 8.38, 10.48], [-5.74, 4.29, 11.08], [-1.43, 6.23, 11.93], [0.0, 7.95, 12.37], [-4.08, 3.87, 12.99], [0.0, 11.59, 13.62], [1.43, 7.41, 14.06], [2.87, 9.34, 14.87], [-7.39, 5.26, 15.5], [0.0, 7.09, 16.13], [-4.3, 3.12, 16.94], [0.0, 10.73, 17.38], [1.65, 6.66, 18.01], [2.87, 8.48, 18.63], [1.43, 10.2, 19.07], [0.0, 6.23, 19.89], [-1.65, 8.05, 20.51], [0.0, 9.87, 21.14], [1.43, 5.9, 21.96], [2.87, 7.62, 22.39], [1.65, 9.44, 23.02], [-5.73, 5.37, 23.64], [-1.43, 7.08, 24.08], [0.0, 9.01, 24.9], [-4.52, 4.94, 25.52], [2.97, 6.67, 26.25], [1.51, 8.69, 26.9], [-5.63, 4.44, 27.51], [-0.97, 6.4, 27.93], [0.08, 8.37, 28.58], [-4.34, 3.71, 29.26], [-3.08, 5.79, 28.99], [0.96, 8.21, 30.65], [-6.48, 5.78, 31.37], [4.38, 3.41, 6.98], [5.39, 5.06, 7.99], [1.59, 1.16, 7.77], [2.87, 2.86, 8.54], [-1.31, 10.61, 9.1], [-2.74, 6.72, 9.81], [-4.54, 8.38, 10.48], [5.73, 4.29, 11.08], [-7.17, 6.23, 11.93], [2.87, 2.05, 12.37], [-1.22, 9.77, 12.99], [2.87, 5.69, 13.62], [-4.3, 7.41, 14.06], [-2.87, 9.34, 14.87], [4.08, 5.26, 15.5], [-5.73, 7.09, 16.13], [-1.43, 9.02, 16.94], [2.87, 4.83, 17.38], [-4.08, 6.66, 18.01], [-2.87, 8.48, 18.63], [4.3, 4.3, 19.07], [-5.73, 6.23, 19.89], [1.22, 2.15, 20.51], [2.87, 3.97, 21.14], [-4.3, 5.9, 21.96], [-2.87, 7.62, 22.39], [4.52, 3.54, 23.02], [5.73, 5.37, 23.64], [1.43, 1.18, 24.08], [2.87, 3.11, 24.9], [6.95, 4.94, 25.52], [-2.79, 6.65, 26.16], [-4.28, 8.58, 26.85], [5.59, 4.51, 27.32], [-6.99, 6.24, 28.03], [2.83, 2.2, 28.5], [-1.57, 9.89, 29.02], [-0.21, 0.4, 29.96], [-4.51, 7.5, 30.33], [-2.36, 8.59, 31.33], [-1.35, 3.41, 6.98], [-0.34, 5.06, 7.99], [4.46, 7.06, 7.77], [-2.86, 2.86, 8.54], [1.55, 4.71, 9.1], [0.13, 0.82, 9.81], [-1.68, 2.48, 10.48], [-0.01, 4.29, 11.08], [4.3, 6.23, 11.93], [-2.87, 2.05, 12.37], [1.65, 3.87, 12.99], [-2.87, 5.69, 13.62], [-1.43, 1.51, 14.06], [0.0, 3.44, 14.87], [-1.65, 5.26, 15.5], [5.73, 7.09, 16.13], [1.43, 3.12, 16.94], [-2.87, 4.83, 17.38], [7.39, 6.66, 18.01], [0.0, 2.58, 18.63], [-1.43, 4.3, 19.07], [5.73, 6.23, 19.89], [4.08, 8.05, 20.51], [-2.87, 3.97, 21.14], [7.17, 5.9, 21.96], [0.0, 1.72, 22.39], [-1.22, 3.54, 23.02], [0.0, 5.37, 23.64], [4.3, 7.08, 24.08], [-2.87, 3.11, 24.9], [1.22, 4.94, 25.52], [-0.02, 0.92, 26.16], [-1.46, 2.86, 26.93], [0.12, 4.4, 27.41], [4.47, 6.22, 28.24], [-2.3, 1.96, 28.9], [1.49, 3.91, 29.15], [2.17, 5.63, 31.28], [-2.7, 2.61, 31.96], [-0.71, 5.59, 30.48], [-2.18, 8.63, 43.46], [-6.69, 5.69, 43.46], [0.87, 2.75, 41.93], [7.46, 5.68, 41.93], [-4.44, 4.21, 41.95], [-4.43, 7.16, 41.95], [-6.61, 5.69, 40.38], [-2.27, 8.64, 40.38], [-3.42, 5.69, 38.82], [3.15, 2.74, 38.82], [-0.13, 1.26, 38.81], [-0.13, 10.11, 38.81], [-2.32, 8.65, 37.23], [-6.57, 5.7, 37.22], [0.89, 2.71, 35.59], [7.39, 5.62, 35.73], [-4.44, 4.23, 35.66], [-4.44, 7.18, 35.58], [-6.59, 5.61, 34.07], [-2.33, 8.73, 34.02], [-3.31, 5.46, 32.28], [3.07, 2.87, 32.58], [-0.16, 1.28, 32.58], [-0.1, 10.14, 32.24], [-2.18, 2.73, 43.46], [1.91, 5.69, 43.46], [0.87, 8.65, 41.93], [-1.14, 5.68, 41.93], [4.16, 4.21, 41.95], [4.17, 7.16, 41.95], [2.0, 5.69, 40.38], [-2.27, 2.74, 40.38], [5.19, 5.69, 38.82], [3.15, 8.64, 38.82], [-0.13, 7.16, 38.81], [-0.13, 4.21, 38.81], [-2.31, 2.74, 37.3], [2.01, 5.68, 37.25], [0.96, 8.66, 35.69], [-1.24, 5.79, 35.77], [4.13, 4.21, 35.69], [4.14, 7.18, 35.74], [2.1, 5.79, 34.08], [-2.23, 2.74, 34.34], [5.51, 5.81, 31.02], [3.11, 8.6, 32.34], [-0.25, 7.14, 32.67], [-0.14, 4.21, 32.72]], "largest_force_eV_per_A": 0.07}, "notes_on_the_results": {"warnings": ["The joined cell has rearranged, moving an atom of Ag in AgGaS₂ by 2.3 Å and an atom of Pr in PrMg₂ by 1.6 Å, and another search could end elsewhere.", "The crystals have begun to react or mix, and the values include that. These atoms have lost at least half of their shortest bonds to their own crystal, and are bonded to the other: 1 Ag of AgGaS₂ (from S to Mg) and 1 S of AgGaS₂ (from Ag to Mg)."]}, "run_times": ["structure search with the learned potential PET-MAD and D3 (168 atoms): 550 s on 16 vCPUs (AMD EPYC).", "r²SCAN+rVV10 potentials and edges of a bulk crystal in our DFT code (8 atoms): 6 s on 16 vCPUs (AMD EPYC).", "HSE06 band edges of a bulk crystal in our DFT code (8 atoms): 11 s on 16 vCPUs (AMD EPYC).", "r²SCAN+rVV10 relaxation of a slab in our DFT code, 7 runs (48 to 168 atoms): 25 to 681 s each on 16 vCPUs (AMD EPYC, Intel Xeon).", "r²SCAN+rVV10 single point of a slab in our DFT code, 3 runs (168 atoms): 365 to 608 s each on 60 vCPUs (AMD EPYC, Intel Xeon).", "r²SCAN+rVV10 single point of a slab in our DFT code, 4 runs (48 to 120 atoms): 34 to 314 s each on 16 vCPUs (AMD EPYC, Intel Xeon)."]}